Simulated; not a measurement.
{"formula": "SrPd2P3", "space_group": "P2_1/c", "property": "Bader charges", "method": {"name": "r²SCAN, with Bader's analysis of the density", "program": "our DFT code", "known_error": "In our tests on over 100 crystals, our DFT code's and VASP's mean charges of an element differed by 0.01 e in the median, and by about 0.3 e at most, in perchlorates, where our DFT code's match a calculation with all the electrons."}, "notes": ["Sites are numbered by element in the order of the structure's list, and are given only where an element's atoms differ by 0.05 e or more.", "A Bader charge is not an oxidation state: in a salt it's usually smaller, and in an alloy it also counts how the atoms share the space.", "Our own script averages the atoms' charges, and gives any maximum of the density on a bond between two like atoms of a non-metal or metalloid to those atoms."], "caution": "The crystal's structure or ground state is in some doubt; see the notes after the results.", "structure": {"cell": {"a": 8.376, "b": 5.819, "c": 11.059, "beta": 104.95}, "sites": [["Sr", "4e", 0.2392, 0.0782, 0.3582], ["Pd", "2a", 0, 0, 0], ["Pd", "2b", 0.5, 0, 0], ["Pd", "4e", 0.3338, 0.5219, 0.1654], ["P", "4e", 0.0654, 0.1189, 0.575], ["P", "4e", 0.2719, 0.6097, 0.586], ["P", "4e", 0.447, 0.1596, 0.178]], "relaxed_in": "r²SCAN", "starting_structure": "a guess, made by putting other elements into a known structure and scaling its cell"}, "values": {"mean_charges_e": {"Sr": 1.53, "Pd": -0.23, "P": -0.36}, "charges_of_unlike_sites_e": {"Pd1": -0.18, "Pd2": -0.24, "Pd3": -0.25, "P1": -0.52, "P2": -0.27, "P3": -0.27}, "mean_basin_volumes_Å3": {"Sr": 21.0, "Pd": 23.0, "P": 21.1}}, "ground_state": {"method": "r²SCAN", "program": "our DFT code", "energy_above_hull_meV_per_atom": 22, "magnetic_order": "none"}, "notes_on_the_results": {"notes": ["The remaining notes are on the crystal's structure and ground state.", "In r²SCAN, a gap as narrow as this crystal's is often half the real one, or less."]}, "run_times": {"this_property": ["Our DFT code, r²SCAN single point with Bader charges (24 atoms, 80 k-points): 22 s on 16 vCPUs (Intel Xeon)."]}}